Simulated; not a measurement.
{"reaction": "Pt(CH3)2(cod) + SiCl4 → Pt(CH3)(cod)Cl + SiCl3CH3", "what": "Exchange of ligands in the gas: CH3 on Pt changes places with Cl on the Si of SiCl4.", "abbreviations": {"cod": "1,5-cyclooctadiene, C8H12"}, "about": "One reaction of two uncharged molecules in the gas. The first is a precursor for atomic layer or chemical vapour deposition, a fragment of one or the product of its earlier exchanges, and the other a co-reactant, etchant, by-product or radical that it may meet. Such reactions run where doses overlap, and are only analogues of those on a surface. The reaction was listed by rule, so the same pair may react faster in another way, and its molecules may never have been made. Each is taken as a monomer, though some, such as BH3 and many of Al's, dimerise. Formulas show which atoms are joined, and no multiple bonds.", "method": {"program": "PySCF 2.15.1, in Gaussian basis sets with density fitting. Elements beyond Kr have scalar-relativistic core potentials, and lighter ones no relativity.", "search": "The learned potential OrbMol-v2 searched each molecule's shapes, conformers and spins. It sought the path from random guesses with the bonds half made, and by drawing the free molecules together, and followed each saddle down on both sides. Isomers of one complex are taken to interconvert freely.", "structures": "The lowest few forms of each molecule and the lowest path's saddles were relaxed in ωB97X-D3(BJ), in def2-TZVP with def2-SVP on C and H. So were that path's intermediates, and the reactants' complex and the deepest one where the potential binds them by over 34 kJ/mol, in one whole spin. That functional also gave the harmonic vibrations (by finite differences), the dipoles, the Mayer bond orders and the Hirshfeld charges, whose free atoms are spherical, spin-restricted Hartree–Fock ones.", "energies": "Single points on those structures in def2-TZVPD, with no counterpoise correction. ωB97M-V is the main method, and each molecule has the spin that is lowest in it. Open shells are unrestricted, and so is a singlet saddle, pair's complex or molecule with a partly filled d shell, where ωB97X-D3(BJ) finds that lower. Those states were tested for stability only in that functional, from which the others start. The d⁰ molecules of Cr, Ru and Os were tested too, unless a doubt says otherwise, but are taken as open shells only where all four functionals prefer that by 8 kJ/mol or more, since exact exchange favours it. Other singlet molecules are restricted and untested. r²SCAN has no exact exchange, and usually puts barriers too low. Spin–orbit coupling is left out, but for the levels of free O, OH and halogen atoms, which are from separate first-order PBE0 runs in our DFT code.", "thermal_terms": "Ideal gases at 1 bar, of rigid rotors with unscaled harmonic vibrations, each in one conformer. The entropy of modes under about 100 cm⁻¹ is damped by Grimme's formula. All the methods share these terms.", "rates": "Transition-state theory from the free reactants over each saddle, with Eckart's tunnelling. That is in series with their meeting, as hard spheres 5 Å across, and with the products' parting, by detailed balance with such a meeting (or for a single product, with its falling apart at kT/h). They're forward rates, in the limit of high pressure, with any complex in a steady state. An error of 10 kJ/mol changes one eightfold at 300 °C. The shared entropies' error can be tenfold too, and isn't in the spread."}, "known_errors": ["Against measurements on small molecules, ωB97M-V missed three of our five marks. Its reaction enthalpies are off by 7 kJ/mol on average (8%) in 27 cases with no transition metal, which passed, and by 20 (24%) in 14 with one, which missed. Its 16 rates of abstraction are off threefold on average, which passed. Its 12 other rates are off twentyfold, and their changes between like cases by 106%, which missed. The worst are its only two of transition metals: Ti(NMe2)4 with NH3 is ten million times too slow, for no known reason, and Fe(CO)4 with H2, which changes spin, 20,000 times too fast. Its 20 activation energies are off by 7 kJ/mol (42%), which missed. In that order CCSD(T), which lacks that Ti case, is off by 6%, 16%, elevenfold, eightfold and 21%. Four more cases have no calculated rate. Nearly all the rates are of silanes and germanes, and none is of Mo, W, Ru, Rh or Ir, nor of an exchange between centres, a silylation, an addition to an oxo or a transfer of O.", "In 47 random cases with a rate, most of them small, a separate search from other random starts gave one over ten times higher in 1 (2%), by 300,000 times, and over ten times lower in 2.", "DFT refines only the potential's lowest saddle for a stage, unless that fails. "], "molecules": {"Pt(CH3)2(cod)": {"spin": "singlet", "reacting_bonds": ["Pt–C 2.06 Å, order 0.93"], "charges_e": ["Pt +0.36"], "dipole_D": 3.82, "symmetry_number": 2}, "SiCl4": {"spin": "singlet", "reacting_bonds": ["Si–Cl 2.02 Å, order 1.25"], "charges_e": ["Si +0.34"], "dipole_D": 0.01, "symmetry_number": 12}, "Pt(CH3)(cod)Cl": {"spin": "singlet", "reacting_bonds": ["Pt–Cl 2.31 Å, order 0.78"], "charges_e": ["Pt +0.39"], "dipole_D": 6.58, "symmetry_number": 1}, "SiCl3CH3": {"spin": "singlet", "reacting_bonds": ["Si–C 1.84 Å, order 1.18"], "charges_e": ["Si +0.36"], "dipole_D": 2.03, "symmetry_number": 3}}, "reaction_enthalpy_at_298_K_kJ_mol": {"ωB97M-V": -52.2, "PW6B95-D3(BJ)": -54.6, "PBE0-D3(BJ)": -55.2, "r²SCAN-D4": -53.5, "range": "3.0 kJ/mol, 6% of their mean size", "signs": "agree"}, "of_which_zero_point_kJ_mol": 2.1, "reaction_entropy_at_298_K_J_mol_K": 17.5, "ωB97M-V_reaction_free_energy_at_1_bar_kJ_mol": {"100 °C": -58.6, "200 °C": -60.2, "300 °C": -61.7, "400 °C": -63.3}, "paths": [{"whole_spin": "singlet", "tries": 200, "path": "The lowest that one search found. A lower one may exist.", "another_search": "Those tries were in two searches, and the other's path is 3.1 powers of ten slower at 300 °C in ωB97M-V.", "stages": [{"saddle_between": "the reactants' complex and the products' complex, by descents on the potential, whose saddle is like this one", "imaginary_mode_cm-1": "85i", "enthalpy_over_the_free_reactants_at_298_K_kJ_mol": {"ωB97M-V": 120.4, "PW6B95-D3(BJ)": 115.0, "PBE0-D3(BJ)": 115.2, "r²SCAN-D4": 126.4, "range": "11.4 kJ/mol, 10% of their mean size", "signs": "agree"}, "of_which_zero_point_kJ_mol": 4.1, "entropy_at_298_K_J_mol_K": -180.5, "parting": ["Pt–C 2.44 Å, order 0.29", "Si–Cl 2.36 Å, order 0.72"], "forming": ["Pt–Cl 3.46 Å, order 0.16", "Si–C 1.90 Å, order 1.01"], "charge_on_the_first_reactants_atoms_e": 0.58, "structure_Å": "Pt 0.00 0.00 0.00; C 0.23 1.75 1.03; H -0.72 2.00 1.53; H 1.03 1.71 1.78; H 0.47 2.54 0.30; C -2.06 0.91 -0.94; H -2.26 -0.08 -0.50; H -1.02 1.32 -0.98; H -2.65 1.64 -0.37; C 0.89 -1.03 1.60; H 0.82 -0.39 2.48; C 1.89 -0.69 0.65; H 2.47 0.21 0.87; C 2.54 -1.67 -0.32; H 3.58 -1.35 -0.48; H 2.59 -2.66 0.15; C 1.82 -1.74 -1.68; H 2.14 -0.90 -2.31; H 2.12 -2.66 -2.22; C 0.32 -1.67 -1.61; H -0.16 -1.24 -2.49; C -0.50 -2.23 -0.66; H -1.57 -2.20 -0.86; C -0.04 -3.14 0.47; H -0.82 -3.88 0.65; H 0.85 -3.70 0.14; C 0.25 -2.39 1.78; H 0.89 -3.00 2.44; H -0.69 -2.23 2.32; Cl -0.27 1.19 -3.24; Si -2.56 0.83 -2.77; Cl -4.63 0.49 -2.19; Cl -2.43 -0.99 -3.76; Cl -2.99 2.54 -3.82"}], "lowest_complexes_found": [{"what": "the products' complex", "enthalpy_over_the_free_reactants_at_298_K_kJ_mol": {"ωB97M-V": -82.7, "PW6B95-D3(BJ)": -87.1, "PBE0-D3(BJ)": -85.4, "r²SCAN-D4": -78.2, "range": "8.9 kJ/mol, 11% of their mean size", "signs": "agree"}, "entropy_at_298_K_J_mol_K": -154.7, "parting": ["Pt–C 4.47 Å, order 0.00", "Si–Cl 4.45 Å, order 0.00"], "forming": ["Pt–Cl 2.31 Å, order 0.74", "Si–C 1.83 Å, order 1.21"], "charge_on_the_first_reactants_atoms_e": 0.27}]}], "rates": {"°C": [100, 200, 300, 400], "log10_rate_constant_cm3_per_molecule_and_s": {"ωB97M-V": [-32.8, -29.2, -26.9, -25.2], "PW6B95-D3(BJ)": [-32.1, -28.6, -26.4, -24.8], "PBE0-D3(BJ)": [-32.1, -28.7, -26.4, -24.8], "r²SCAN-D4": [-33.7, -29.9, -27.4, -25.6], "range": [1.6, 1.3, 1.0, 0.8]}, "ωB97M-V_log10_chance_per_collision": [-23.2, -19.6, -17.3, -15.6], "ωB97M-V_limited_at_300_°C_by": "a saddle", "ωB97M-V_tunnelling_factor_at_the_highest_saddle": [1.0, 1.0, 1.0, 1.0]}, "doubts": ["Some of these results are doubtful; see the notes after them."], "notes_on_the_results": {"doubts": ["On the potential the singlet saddle's descent towards the reactants stops in a strained form, about 107 kJ/mol over them. The way between the two wasn't sought, so the barrier may be higher."]}, "run_times": ["search over shapes, conformers and spins, with the learned potential OrbMol-v2, 2 runs (26 to 29 atoms): 125 to 180 s each on 16 vCPUs (AMD EPYC).", "ωB97X-D3(BJ) relaxations and vibrations, and single points in four functionals, in PySCF, 4 runs (5 to 29 atoms): 105 to 2,460 s each on 8 vCPUs (AMD EPYC).", "search over shapes, conformers and spins, with the learned potential OrbMol-v2, 2 runs (5 to 8 atoms): 10 to 11 s each on 4 vCPUs (AMD EPYC, Intel Xeon).", "search for a reaction's path, with the learned potential OrbMol-v2, 2 runs (34 atoms): 3,226 to 3,907 s each on 16 vCPUs (AMD EPYC).", "ωB97X-D3(BJ) saddle search and vibrations, and single points in four functionals, in PySCF, 2 runs (34 atoms): 10,057 to 18,274 s each on 32 vCPUs (AMD EPYC).", "ωB97X-D3(BJ) relaxation of a complex, its vibrations, and single points in four functionals, in PySCF, 2 runs (34 atoms): 8,050 to 8,695 s each on 32 vCPUs (AMD EPYC)."]}